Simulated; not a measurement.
{"property": "ideal tensile strength", "host": "ZrB2", "host_structure": "AlB2-type", "load": "tension along [0 0 0 1]", "series": ["Ideal strengths of AlB2-type ZrB2", "The ideal strength of AlB2-type crystals in tension along [0 0 0 1]"], "definition": "The crystal is stretched along [0 0 0 1], which is z, with its atoms and the other five stresses relaxed. The x axis is along [2 -1 -1 0]. The ideal strength is the first peak of the true stress against the engineering strain, along a path that keeps the cell's periodicity and the symmetry that the load leaves. It is an upper bound for a crystal with no defects, and real ones usually fail far below it.", "method": "r²SCAN, PBEsol and RPBE each relaxed the crystal and followed its own path, in VASP 6.6.1 (a patched build), in a cell of 3 atoms with 6,859 k-points and Methfessel–Paxton smearing of 0.2 eV. All values are from plane waves to 600 eV and the PAW datasets Zr_sv_GW and B_GW. Stresses were corrected for the basis's Pulay stress. An optimiser of ours relaxed whatever the load's symmetry leaves free, until what was left should change the stress by about 1% or 0.02 GPa, though a point, even the peak, can be some 6% high where the crystal is about to give way. The highest point was then nudged, within that symmetry, and relaxed again more tightly. A fall of under 2% or 0.12 GPa isn't counted as a peak. The peak is the highest calculated point, so its strain can be off by half a step, and its stress can be about 2% low. The runs had no spin, and at the highest stress a start from parallel moments found no lower state. r²SCAN's path was tested near its highest stress, and further back if it was unstable there. The test took the phonons by finite displacements (Phonopy), at the 8 wavevectors of a supercell of 24 atoms with 288 k-points, and long waves in every direction from the elastic constants under that stress. It misses instabilities at other wavevectors, and any that has healed by that strain. Wavevectors are in the conventional cell's reciprocal vectors. There is no spin–orbit coupling, zero-point motion or temperature.", "known_errors": "On the cases calculated so far, the main method missed its check against published measurements, most of them taken from abstracts or at second hand: the limit in tension should be at least the strength of the best whiskers, nanowires and sheets, and was 2.4 times that at the median of 31 axes. But it was over 10% below in 5, mostly fcc metals along [1 1 0], whose measurements are themselves doubtful. Over all, the order was right in 84% of the pairs whose measurements differ by over 30%. In a sample of cases, a finer k-mesh with less smearing moved most peaks by under 1%, but several metals' by up to 7%. Where a curve pauses, the mesh can also decide whether that pause counts as the first peak, and so change the value severalfold. Single points in a second code, our DFT code, on the same structures gave most peak stresses within 2%, and all over 1 GPa within 6%. A metal's first slope is less certain than its peak. ", "peak_stress_GPa": {"r2SCAN": 55.1, "PBEsol": 58.0, "RPBE": 51.3}, "agreement": "The methods span 6.7 GPa, or 12% of their mean size.", "strain_at_the_peak_percent": {"r2SCAN": 30.0, "PBEsol": 32.5, "RPBE": 30.0}, "how_the_path_ends": {"r2SCAN, PBEsol and RPBE": "The stress passes through a smooth peak."}, "earlier_instability": "In r²SCAN no tested phonon or long wave is clearly unstable at a strain of 25.0%, where the stress is 97% of its highest.", "peak_stress_over_modulus_under_this_load_r2SCAN": 0.139, "unstrained_crystal": {"space_group": "P6/mmm (191)", "conventional_cell_to_which_the_indices_refer": {"r2SCAN": {"a_ang": 3.168, "c_ang": 3.551, "gamma": 120.0}, "PBEsol": {"a_ang": 3.156, "c_ang": 3.508, "gamma": 120.0}, "RPBE": {"a_ang": 3.187, "c_ang": 3.56, "gamma": 120.0}}, "modulus_under_this_load_from_the_elastic_constants_r2SCAN_GPa": 395, "the_same_from_a_parabola_through_the_path's_first_three_points_r2SCAN_GPa": 393, "structure_r2SCAN": {"cell_ang": [[3.168, 0.0, 0.0], [-1.584, 2.743, 0.0], [0.0, 0.0, 3.551]], "atoms_ang": ["Zr 0.000 0.000 0.000", "B 0.000 1.829 1.776", "B 1.584 0.914 1.776"]}}, "path_r2SCAN": {"columns": ["strain_percent", "stress_GPa", "energy_meV_per_atom", "volume_change_percent", "strain_along_x_percent", "strain_along_y_percent", "the_Zr–B_bond_that_stretches_most_ang"], "rows": ["0.0 | 0.01 | 0.0 | 0.0 | 0.0 | 0.0 | 2.549", "1.0 | 3.88 | 1.2 | 0.6 | -0.2 | -0.2 | 2.559", "2.5 | 9.45 | 7.6 | 1.6 | -0.5 | -0.5 | 2.574", "5.0 | 18.0 | 29.5 | 3.2 | -0.8 | -0.8 | 2.601", "7.5 | 25.5 | 63.7 | 4.9 | -1.2 | -1.2 | 2.628", "10.0 | 32.0 | 108.7 | 6.6 | -1.5 | -1.5 | 2.657", "12.5 | 37.4 | 162.7 | 8.4 | -1.8 | -1.8 | 2.686", "15.0 | 41.9 | 223.9 | 10.1 | -2.2 | -2.2 | 2.715", "17.5 | 45.7 | 291.1 | 11.9 | -2.4 | -2.4 | 2.746", "20.0 | 48.9 | 363.3 | 13.7 | -2.6 | -2.6 | 2.777", "22.5 | 51.5 | 439.7 | 15.7 | -2.8 | -2.8 | 2.809", "25.0 | 53.4 | 519.2 | 17.7 | -3.0 | -3.0 | 2.842", "27.5 | 54.5 | 600.6 | 19.5 | -3.2 | -3.2 | 2.874", "30.0 | 55.1 | 683.0 | 21.5 | -3.3 | -3.3 | 2.908", "32.5 | 55.1 | 765.6 | 23.4 | -3.5 | -3.5 | 2.941", "35.0 | 54.5 | 847.5 | 25.3 | -3.6 | -3.6 | 2.975", "37.5 | 53.7 | 928.0 | 27.3 | -3.8 | -3.8 | 3.009"]}, "tests_of_stability_r2SCAN": {"columns": ["strain_percent", "lowest_phonon", "stiffness_of_the_softest_long_wave_GPa"], "rows": ["25.0 | 2.27 THz at q = (0, 0.5, 0) | 52.4"]}, "path_PBEsol_strain_percent_and_stress_GPa": "0.0 0.0; 1.0 3.94; 2.5 9.6; 5.0 18.3; 7.5 26.0; 10.0 32.7; 12.5 38.3; 15.0 42.9; 17.5 47.0; 20.0 50.5; 22.5 53.4; 25.0 55.5; 27.5 56.9; 30.0 57.8; 32.5 58.0; 35.0 57.7; 37.5 56.9; 40.0 56.0", "path_RPBE_strain_percent_and_stress_GPa": "0.0 0.0; 1.0 3.65; 2.5 8.89; 5.0 16.9; 7.5 23.9; 10.0 29.9; 12.5 34.9; 15.0 39.1; 17.5 42.6; 20.0 45.6; 22.5 48.0; 25.0 49.7; 27.5 50.7; 30.0 51.3; 32.5 51.2; 35.0 50.7; 37.5 49.8", "at_the_highest_stress_r2SCAN": {"space_group": "P6/mmm (191)", "stresses_xx_yy_zz_yz_xz_xy_GPa_tension_positive": [0.0, 0.0, 55.1, 0.0, 0.0, 0.0], "bonds_in_the_cell_with_their_lengths_unstrained_and_here_ang": ["12 Zr–B: 2.55 to 2.91", "3 B–B: 1.83 to 1.77"], "structure": {"cell_ang": [[3.062, 0.0, 0.0], [-1.531, 2.652, 0.0], [0.0, 0.0, 4.617]], "atoms_ang": ["Zr 0.000 0.000 0.000", "B 0.000 1.768 2.308", "B 1.531 0.884 2.308"]}}, "run_times": ["r²SCAN relaxation of the crystal, in VASP (3 atoms): 232 s on 16 vCPUs (AMD EPYC).", "r²SCAN relaxations along the path, in VASP (3 atoms): 709 s on 16 vCPUs (AMD EPYC).", "r²SCAN single point at the peak, and a trial of moments, in VASP (3 atoms): 88 s on 16 vCPUs (AMD EPYC).", "r²SCAN phonons and stiffness of the unstrained crystal, in VASP (24 atoms): 860 s on 32 vCPUs (AMD EPYC).", "r²SCAN phonons and stiffness of the strained crystal, in VASP (24 atoms): 1,539 s on 32 vCPUs (AMD EPYC).", "PBEsol relaxation of the crystal, in VASP (3 atoms): 47 s on 16 vCPUs (AMD EPYC).", "PBEsol relaxations along the path, in VASP (3 atoms): 387 s on 16 vCPUs (AMD EPYC).", "RPBE relaxation of the crystal, in VASP (3 atoms): 37 s on 16 vCPUs (AMD EPYC).", "RPBE relaxations along the path, in VASP (3 atoms): 305 s on 16 vCPUs (Intel Xeon)."]}